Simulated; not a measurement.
{"material": "P3₁21 AlAsO₄(0001) on R-3 MgTiO₃(0001)", "family": "junctions of semiconductors and insulators", "design": {"substrate": "MgTiO3", "film": "AlAsO4", "fit": 1}, "method": "One abrupt interface between two stoichiometric slabs in vacuum, at 0 K, with the film strained to the substrate. Indices are on the axes of each space group's standard setting. Each crystal was relaxed beforehand in r²SCAN+rVV10 in VASP. The learned potential PET-MAD ranked its faces and endings, and with D3 chose the arrangement, and but for magnetic metals and some other magnets set the film's thinning and inner displacements and each slab's far face, which DFT holds as they are. r²SCAN+rVV10 in our DFT code (PAW, 480 eV, dipole correction) relaxed up to 6 Å on each side of the interface, and the same atoms of each slab alone, for up to three pairs of endings. The values are those of the pair with the highest work of separation less the cost of its two cuts, which is the potential's less what the bare slabs gain in DFT. Band edges are those of the unstrained bulk crystals in HSE06, plus any spin–orbit shift from r²SCAN in VASP, lined up by the atoms' potentials in each slab's middle, and followed to the interface along any field there.", "check_against_measurements": {"summary": "The valence offsets were compared with published measurements on 103 pairs, whatever face was measured, and the conduction offsets on 40, many of them derived from measured gaps. They were 0.91 and 0.93 eV off (root mean square). Half of the valence offsets were within 0.38 eV, but 19 missed by over 1 eV, and the worst by 3.9 eV. Sorted afterwards, those with a face that is said to be made neutral by a partly filled plane, or with a warning of a field, did no better than predicting no change, and those with a gap of over 6 eV were about 1.2 eV off. The work and the dipole are unchecked. About a fifth of the library was added after this comparison: most of its magnets, ordered alloys and semimetals, every crystal of over 24 atoms, and those with Pr, Nd or a noble gas.", "properties": {"valence offset": {"bar": "missed, with a mean error in a change of 0.92 eV, against a bar of 0.35 and 1.76 for predicting no change", "least_change_taken_as_resolved": "0.95 eV"}, "conduction offset": {"bar": "missed, with a mean error in a change of 0.70 eV, against a bar of 0.35 and 1.42 for predicting no change", "least_change_taken_as_resolved": "0.95 eV"}}}, "warnings": ["Nothing tests how far the two crystals would react in time, or whether this interface could be grown. Other faces, endings or oxygen contents can give very different values."], "caution": "Some of these results are doubtful; see the notes after them.", "substrate": {"formula": "MgTiO3", "space_group": "R-3", "lattice_lengths_A": [5.045, 5.045, 13.805], "face": "(0001)", "cells_in_the_ending": 1, "outer_planes_before_relaxing": "Mg, O₃ at 0.9 Å, Ti at 1.7 Å, Ti at 2.3 Å", "on_the_relaxed_bare_face": "each element's outermost atom lies at a depth of 0.0 Å for Mg, 0.4 Å for O and 1.2 Å for Ti", "hse06_gap_eV": 5.27, "r2scan_rvv10_gap_without_spin_orbit_coupling_eV": 4.02, "spin_orbit_coupling_included": false, "bare_ionisation_energy_eV": 7.19, "bare_electron_affinity_eV": 1.92}, "film": {"formula": "AlAsO4", "space_group": "P3_121", "lattice_lengths_A": [4.959, 4.959, 11.207], "face": "(0001)", "cells_in_the_ending": 4, "outer_planes_before_relaxing": "Al₂, O₄ at 0.6 Å, O₄ at 1.4 Å, As₄ at 1.9 Å", "on_the_relaxed_bare_face": "each element's outermost atom lies at a depth of 0.0 Å for O, 0.7 Å for Al and 1.4 Å for As", "note": "The lattice lengths are the unstrained crystal's, and the bare levels the strained film's.", "hse06_gap_eV": 6.23, "r2scan_rvv10_gap_without_spin_orbit_coupling_eV": 4.91, "spin_orbit_coupling_included": true, "bare_ionisation_energy_eV": 9.48, "bare_electron_affinity_eV": 3.25}, "fit": "4 cells of AlAsO₄(0001) on 4 of MgTiO₃(0001), with [2-1-10] along [1-210], in 88.2 Å² and 280 atoms; the film is strained by +1.7% and +1.7% in the plane and −0.3% along its normal", "values": {"work_of_separation_J_per_m2": 1.81, "shortest_distance_across_A": 1.8}, "standard_errors": {}, "definitions": {"work_of_separation_J_per_m2": "The energy to part the interface into two relaxed slabs, with the film still strained.", "shortest_distance_across_A": "The shortest distance between an atom of the substrate and one of the film."}, "search": ["the learned potential PET-MAD, with D3's dispersion, relaxed 32 placings, and has a work of separation of 1.89 J/m² for this one", "MgTiO₃ ends, before relaxing and in one cell of its face, in Mg, O₃ at 0.9 Å, Ti at 1.7 Å, Ti at 2.3 Å", "AlAsO₄(0001) is made neutral by a partly filled outer plane, and ends, before relaxing and in 4 cells of its face, in Al₂, O₄ at 0.6 Å, O₄ at 1.4 Å, As₄ at 1.9 Å", "AlAsO₄ is chiral, and the search may have laid it in either hand"], "bonding": "shortest distance across 1.80 Å (Al–O, the film's atom first); contacts within 1.17 times their covalent radii and 0.7 Å of both atoms' shortest: Al–O 6.8 per nm² at 1.80–2.03 Å, O–Mg 9.1 per nm² at 1.92–2.24 Å", "structure": {"cell_A": [[10.089, 0.0, 0.0], [-5.045, 8.738, 0.0], [0.0, 0.0, 50.4]], "symbols": "Mg O O O Ti Ti O O O Mg Mg O O O Ti Ti O O O Mg Mg O O O Ti Ti O O O Mg Mg O O O Ti Ti O O O Mg Mg O O O Ti Ti O O O Mg Mg O O O Ti Ti O O O Mg Mg O O O Ti Ti O O O Mg Mg O O O Ti Ti O O O Mg Mg O O O Ti Ti O O O Mg Mg O O O Ti Ti O O O Mg Mg O O O Ti Ti O O O Mg Mg O O O Ti Ti O O O Mg Mg O O O Ti Ti O O O Mg Mg O O O Ti Ti O O O Mg Mg O O O Ti Ti O O O Mg Mg O O O Ti Ti O O O Mg Al Al O O O O O O O O As As As As O O O O O O O O Al Al Al Al O O O O O O O O As As As As O O O O O O O O Al Al Al Al O O O O O O O O As As As As O O O O O O O O Al Al Al Al O O O O O O O O As As As As O O O O O O O O Al Al Al Al O O O O O O O O As As As As O O O O O O O O Al Al", "substrate_atoms": 160, "positions_from_the_learned_potential_A": [[5.04, 8.74, 7.42], [1.63, 2.73, 7.75], [4.07, 1.59, 7.75], [1.86, 0.05, 7.75], [-0.0, 2.91, 8.57], [2.52, 1.46, 9.08], [0.85, 1.59, 9.94], [-1.57, 2.84, 9.94], [0.72, 4.31, 9.94], [2.52, 4.37, 10.9], [-0.0, 2.91, 11.44], [4.2, 1.29, 12.36], [1.54, 0.08, 12.36], [1.83, 2.99, 12.36], [2.52, 1.46, 13.16], [2.52, 4.37, 13.78], [3.36, 0.17, 14.58], [0.98, 1.37, 14.58], [3.22, 2.83, 14.58], [-0.0, 2.91, 15.47], [2.52, 1.46, 16.07], [-0.84, 4.2, 16.96], [1.54, 3.0, 16.96], [-0.7, 1.54, 16.96], [0.0, 0.0, 17.76], [-0.0, 2.91, 18.38], [-1.68, 3.08, 19.18], [0.98, 4.28, 19.18], [0.7, 1.37, 19.18], [2.53, 1.47, 20.08], [-0.0, 0.02, 20.66], [1.66, 2.71, 21.56], [4.08, 1.53, 21.59], [1.85, 0.06, 21.51], [0.03, 2.88, 22.51], [2.55, 1.46, 22.95], [0.9, 1.61, 23.73], [-1.59, 2.81, 23.72], [0.81, 4.35, 23.71], [2.67, 4.26, 24.83], [7.56, 4.37, 7.42], [-0.89, 7.1, 7.75], [1.55, 5.96, 7.75], [-0.66, 4.42, 7.75], [-2.53, 7.28, 8.57], [-0.0, 5.82, 9.08], [-1.67, 5.96, 9.94], [-4.09, 7.21, 9.94], [-1.8, 8.68, 9.94], [5.04, 0.0, 10.9], [-2.52, 7.28, 11.44], [1.68, 5.66, 12.36], [-0.98, 4.45, 12.36], [-0.7, 7.36, 12.36], [0.0, 5.82, 13.16], [-0.0, 8.74, 13.78], [0.84, 4.53, 14.58], [-1.54, 5.74, 14.58], [0.7, 7.2, 14.58], [-2.52, 7.28, 15.47], [0.0, 5.82, 16.07], [-3.36, 8.57, 16.96], [-0.98, 7.37, 16.96], [-3.22, 5.91, 16.96], [-2.52, 4.37, 17.76], [-2.52, 7.28, 18.38], [-4.2, 7.45, 19.18], [-1.54, 8.65, 19.18], [-1.83, 5.74, 19.18], [-0.0, 5.82, 20.09], [7.56, 4.34, 20.71], [-0.85, 7.12, 21.55], [1.53, 5.91, 21.58], [-0.71, 4.47, 21.64], [-2.5, 7.31, 22.28], [-0.01, 5.75, 22.98], [-1.71, 6.04, 23.94], [-4.14, 7.26, 23.79], [-1.88, 8.54, 23.82], [5.04, 0.19, 24.73], [-0.0, 8.74, 7.42], [6.67, 2.73, 7.75], [9.11, 1.59, 7.75], [6.91, 0.05, 7.75], [5.04, 2.91, 8.57], [7.56, 1.46, 9.08], [5.89, 1.59, 9.94], [3.48, 2.84, 9.94], [5.76, 4.31, 9.94], [7.57, 4.37, 10.9], [5.04, 2.91, 11.44], [9.25, 1.29, 12.36], [6.58, 0.08, 12.36], [6.87, 2.99, 12.36], [7.57, 1.46, 13.16], [7.57, 4.37, 13.78], [8.41, 0.17, 14.58], [6.03, 1.37, 14.58], [8.26, 2.83, 14.58], [5.04, 2.91, 15.47], [7.57, 1.46, 16.07], [4.2, 4.2, 16.96], [6.58, 3.0, 16.96], [4.35, 1.54, 16.96], [5.04, 0.0, 17.76], [5.04, 2.91, 18.38], [3.36, 3.08, 19.18], [6.03, 4.28, 19.18], [5.74, 1.37, 19.18], [7.57, 1.47, 20.08], [5.04, 0.02, 20.66], [6.71, 2.71, 21.56], [9.12, 1.53, 21.59], [6.89, 0.06, 21.51], [5.07, 2.88, 22.51], [7.59, 1.46, 22.95], [5.94, 1.61, 23.73], [3.46, 2.81, 23.72], [5.85, 4.35, 23.71], [-2.38, 4.26, 24.83], [2.52, 4.37, 7.42], [4.15, 7.1, 7.75], [6.59, 5.96, 7.75], [4.38, 4.42, 7.75], [2.52, 7.28, 8.57], [5.04, 5.82, 9.08], [3.37, 5.96, 9.94], [0.95, 7.21, 9.94], [3.24, 8.68, 9.94], [10.09, 0.0, 10.9], [2.52, 7.28, 11.44], [6.73, 5.66, 12.36], [4.06, 4.45, 12.36], [4.35, 7.36, 12.36], [5.04, 5.82, 13.16], [5.04, 8.74, 13.78], [5.89, 4.53, 14.58], [3.51, 5.74, 14.58], [5.74, 7.2, 14.58], [2.52, 7.28, 15.47], [5.04, 5.82, 16.07], [1.68, 8.57, 16.96], [4.06, 7.37, 16.96], [1.83, 5.91, 16.96], [2.52, 4.37, 17.76], [2.52, 7.28, 18.38], [0.84, 7.45, 19.18], [3.51, 8.65, 19.18], [3.22, 5.74, 19.18], [5.04, 5.82, 20.09], [2.52, 4.34, 20.71], [4.19, 7.12, 21.55], [6.57, 5.91, 21.58], [4.33, 4.47, 21.64], [2.54, 7.31, 22.28], [5.04, 5.75, 22.98], [3.33, 6.04, 23.94], [0.91, 7.26, 23.79], [3.16, 8.54, 23.82], [-0.0, 0.19, 24.73], [3.54, 5.03, 42.01], [1.02, 0.66, 42.01], [-0.81, 3.97, 42.87], [3.97, 3.52, 42.98], [-3.59, 7.88, 42.98], [1.73, 8.34, 42.86], [-0.55, 1.11, 42.74], [2.84, 1.1, 41.96], [5.36, 5.47, 41.96], [1.95, 5.47, 42.72], [-0.87, 2.62, 42.0], [3.88, 2.38, 41.76], [-3.69, 6.75, 41.75], [1.65, 6.99, 41.98], [0.65, 2.22, 41.02], [5.31, 1.95, 41.02], [-2.26, 6.32, 41.02], [3.18, 6.59, 41.01], [8.05, 2.64, 40.77], [3.14, 3.6, 40.66], [-4.42, 7.98, 40.66], [0.49, 7.04, 40.76], [6.52, 2.72, 39.97], [1.66, 3.01, 39.84], [4.19, 7.38, 39.83], [-1.04, 7.1, 39.97], [0.96, 4.48, 39.32], [5.95, 4.28, 39.32], [-1.62, 8.66, 39.32], [8.53, 0.11, 39.31], [6.65, 1.8, 38.47], [1.76, 1.89, 38.51], [4.28, 6.26, 38.51], [-0.92, 6.17, 38.48], [0.06, 4.9, 37.99], [5.1, 4.9, 37.99], [2.58, 0.53, 37.99], [7.62, 0.53, 37.99], [-1.01, 3.74, 37.43], [4.03, 3.74, 37.43], [-3.54, 8.11, 37.43], [1.51, 8.11, 37.43], [8.64, 0.96, 36.72], [3.59, 0.96, 36.72], [6.12, 5.33, 36.72], [1.07, 5.33, 36.72], [-0.89, 2.53, 36.16], [4.15, 2.53, 36.16], [-3.41, 6.89, 36.16], [1.63, 6.89, 36.16], [0.77, 2.42, 35.62], [5.81, 2.42, 35.62], [-1.75, 6.79, 35.62], [3.29, 6.79, 35.62], [8.28, 3.03, 34.76], [3.23, 3.03, 34.76], [5.76, 7.39, 34.76], [0.71, 7.39, 34.76], [6.68, 2.92, 34.27], [1.64, 2.92, 34.27], [4.16, 7.29, 34.27], [-0.88, 7.29, 34.27], [1.16, 4.43, 33.71], [6.21, 4.43, 33.71], [3.69, 0.06, 33.71], [8.73, 0.06, 33.71], [6.54, 1.82, 33.0], [1.5, 1.82, 33.0], [4.02, 6.19, 33.0], [-1.03, 6.19, 33.0], [0.05, 4.93, 32.44], [5.1, 4.93, 32.44], [2.57, 0.56, 32.44], [7.62, 0.56, 32.44], [-0.87, 3.55, 31.89], [4.17, 3.55, 31.89], [-3.39, 7.92, 31.89], [1.65, 7.92, 31.89], [8.52, 1.11, 31.04], [3.47, 1.11, 31.04], [5.99, 5.48, 31.04], [0.95, 5.48, 31.04], [-0.98, 2.58, 30.53], [4.07, 2.58, 30.53], [-3.47, 6.94, 30.53], [1.57, 6.94, 30.53], [0.51, 2.3, 29.81], [5.56, 2.3, 29.81], [-1.97, 6.61, 29.86], [3.07, 6.61, 29.86], [8.14, 3.33, 29.38], [3.09, 3.33, 29.38], [5.64, 7.69, 29.39], [0.6, 7.68, 29.39], [6.56, 3.15, 28.66], [1.52, 3.15, 28.66], [4.05, 7.51, 28.72], [-0.99, 7.51, 28.72], [0.8, 4.71, 28.25], [5.85, 4.71, 28.25], [3.1, 0.21, 28.4], [8.15, 0.21, 28.4], [6.81, 2.26, 27.14], [1.76, 2.26, 27.14], [4.35, 6.77, 27.11], [-0.7, 6.77, 27.11], [0.17, 5.32, 26.82], [5.22, 5.32, 26.82], [2.7, 0.87, 26.91], [7.74, 0.87, 26.91], [-0.82, 4.25, 26.07], [4.23, 4.25, 26.07], [-3.35, 8.47, 26.07], [1.7, 8.47, 26.07], [9.12, 1.16, 26.07], [4.07, 1.16, 26.07], [6.66, 5.71, 25.94], [1.62, 5.71, 25.94], [-2.78, 7.15, 24.97], [2.27, 7.15, 24.97]], "relaxed_positions_A": [[5.04, 8.74, 7.42], [1.63, 2.73, 7.75], [4.07, 1.59, 7.75], [1.86, 0.05, 7.75], [-0.0, 2.91, 8.57], [2.52, 1.46, 9.08], [0.85, 1.59, 9.94], [-1.57, 2.84, 9.94], [0.72, 4.31, 9.94], [2.52, 4.37, 10.9], [-0.0, 2.91, 11.44], [4.2, 1.29, 12.36], [1.54, 0.08, 12.36], [1.83, 2.99, 12.36], [2.52, 1.46, 13.16], [2.52, 4.37, 13.78], [3.36, 0.17, 14.58], [0.98, 1.37, 14.58], [3.22, 2.83, 14.58], [0.0, 2.91, 15.47], [2.52, 1.46, 16.07], [-0.84, 4.2, 16.96], [1.54, 3.0, 16.96], [-0.7, 1.54, 16.96], [0.0, 0.0, 17.76], [0.0, 2.91, 18.38], [-1.68, 3.08, 19.18], [0.98, 4.28, 19.18], [0.7, 1.37, 19.18], [2.53, 1.47, 20.07], [-0.0, 0.02, 20.66], [1.66, 2.72, 21.56], [4.08, 1.54, 21.59], [1.84, 0.06, 21.51], [0.03, 2.88, 22.52], [2.55, 1.47, 22.95], [0.89, 1.61, 23.73], [-1.59, 2.81, 23.73], [0.81, 4.35, 23.71], [2.67, 4.26, 24.84], [7.56, 4.37, 7.42], [-0.89, 7.1, 7.75], [1.55, 5.96, 7.75], [-0.66, 4.42, 7.75], [-2.53, 7.28, 8.57], [-0.0, 5.82, 9.08], [-1.67, 5.96, 9.94], [-4.09, 7.21, 9.94], [-1.8, 8.68, 9.94], [5.04, 0.0, 10.9], [-2.52, 7.28, 11.44], [1.68, 5.66, 12.36], [-0.98, 4.45, 12.36], [-0.7, 7.36, 12.36], [0.0, 5.82, 13.16], [0.0, 8.74, 13.78], [0.84, 4.53, 14.58], [-1.54, 5.74, 14.58], [0.7, 7.2, 14.58], [-2.52, 7.28, 15.47], [0.0, 5.82, 16.07], [-3.36, 8.57, 16.96], [-0.98, 7.37, 16.96], [-3.22, 5.91, 16.96], [-2.52, 4.37, 17.76], [-2.52, 7.28, 18.38], [-4.2, 7.45, 19.18], [-1.54, 8.65, 19.18], [-1.83, 5.74, 19.18], [-0.0, 5.82, 20.08], [7.56, 4.35, 20.7], [-0.85, 7.12, 21.55], [1.53, 5.91, 21.59], [-0.72, 4.47, 21.65], [-2.51, 7.31, 22.28], [-0.0, 5.74, 22.99], [-1.71, 6.04, 23.95], [-4.14, 7.26, 23.8], [-1.88, 8.54, 23.82], [5.04, 0.19, 24.71], [-0.0, 8.74, 7.42], [6.67, 2.73, 7.75], [9.11, 1.59, 7.75], [6.91, 0.05, 7.75], [5.04, 2.91, 8.57], [7.56, 1.46, 9.08], [5.89, 1.59, 9.94], [3.48, 2.84, 9.94], [5.76, 4.31, 9.94], [7.57, 4.37, 10.9], [5.04, 2.91, 11.44], [9.25, 1.29, 12.36], [6.58, 0.08, 12.36], [6.87, 2.99, 12.36], [7.57, 1.46, 13.16], [7.57, 4.37, 13.78], [8.41, 0.17, 14.58], [6.03, 1.37, 14.58], [8.26, 2.83, 14.58], [5.04, 2.91, 15.47], [7.57, 1.46, 16.07], [4.2, 4.2, 16.96], [6.58, 3.0, 16.96], [4.35, 1.54, 16.96], [5.04, 0.0, 17.76], [5.04, 2.91, 18.38], [3.36, 3.08, 19.18], [6.03, 4.28, 19.18], [5.74, 1.37, 19.18], [7.57, 1.47, 20.07], [5.04, 0.02, 20.66], [6.71, 2.72, 21.56], [9.12, 1.54, 21.59], [6.89, 0.06, 21.51], [5.08, 2.88, 22.52], [7.59, 1.47, 22.95], [5.94, 1.61, 23.73], [3.46, 2.81, 23.73], [5.86, 4.35, 23.71], [-2.38, 4.26, 24.84], [2.52, 4.37, 7.42], [4.15, 7.1, 7.75], [6.59, 5.96, 7.75], [4.38, 4.42, 7.75], [2.52, 7.28, 8.57], [5.04, 5.82, 9.08], [3.37, 5.96, 9.94], [0.95, 7.21, 9.94], [3.24, 8.68, 9.94], [10.09, 0.0, 10.9], [2.52, 7.28, 11.44], [6.73, 5.66, 12.36], [4.06, 4.45, 12.36], [4.35, 7.36, 12.36], [5.04, 5.82, 13.16], [5.04, 8.74, 13.78], [5.89, 4.53, 14.58], [3.51, 5.74, 14.58], [5.74, 7.2, 14.58], [2.52, 7.28, 15.47], [5.04, 5.82, 16.07], [1.68, 8.57, 16.96], [4.06, 7.37, 16.96], [1.83, 5.91, 16.96], [2.52, 4.37, 17.76], [2.52, 7.28, 18.38], [0.84, 7.45, 19.18], [3.51, 8.65, 19.18], [3.22, 5.74, 19.18], [5.04, 5.82, 20.08], [2.52, 4.35, 20.7], [4.19, 7.12, 21.55], [6.57, 5.91, 21.59], [4.33, 4.47, 21.65], [2.54, 7.31, 22.28], [5.04, 5.74, 22.99], [3.34, 6.04, 23.95], [0.9, 7.26, 23.8], [3.16, 8.54, 23.82], [-0.01, 0.19, 24.71], [3.54, 5.02, 42.01], [1.03, 0.65, 42.02], [-0.81, 3.96, 42.87], [3.97, 3.51, 42.98], [-3.59, 7.87, 42.99], [1.73, 8.33, 42.87], [-0.55, 1.1, 42.75], [2.84, 1.09, 41.97], [5.36, 5.46, 41.96], [1.96, 5.46, 42.72], [-0.87, 2.61, 42.0], [3.88, 2.38, 41.76], [-3.69, 6.75, 41.75], [1.65, 6.98, 41.99], [0.65, 2.22, 41.02], [5.31, 1.94, 41.03], [-2.26, 6.31, 41.02], [3.18, 6.58, 41.02], [8.05, 2.63, 40.77], [3.14, 3.59, 40.67], [-4.42, 7.97, 40.66], [0.49, 7.03, 40.76], [6.52, 2.72, 39.97], [1.67, 3.01, 39.84], [4.19, 7.37, 39.84], [-1.04, 7.09, 39.97], [0.96, 4.47, 39.32], [5.95, 4.28, 39.32], [-1.61, 8.65, 39.32], [8.54, 0.1, 39.32], [6.65, 1.8, 38.48], [1.76, 1.88, 38.51], [4.28, 6.26, 38.51], [-0.92, 6.17, 38.48], [0.06, 4.89, 37.99], [5.1, 4.89, 37.99], [2.58, 0.52, 37.99], [7.62, 0.52, 37.99], [-1.01, 3.73, 37.43], [4.03, 3.73, 37.43], [-3.53, 8.1, 37.43], [1.51, 8.1, 37.43], [8.64, 0.95, 36.72], [3.6, 0.95, 36.72], [6.12, 5.32, 36.72], [1.07, 5.32, 36.72], [-0.89, 2.52, 36.16], [4.16, 2.52, 36.16], [-3.41, 6.89, 36.16], [1.63, 6.89, 36.16], [0.77, 2.41, 35.62], [5.82, 2.41, 35.62], [-1.75, 6.78, 35.62], [3.29, 6.78, 35.62], [8.28, 3.02, 34.77], [3.23, 3.02, 34.77], [5.76, 7.39, 34.77], [0.71, 7.39, 34.77], [6.69, 2.91, 34.27], [1.64, 2.91, 34.27], [4.16, 7.28, 34.27], [-0.88, 7.28, 34.27], [1.17, 4.42, 33.71], [6.21, 4.42, 33.71], [3.69, 0.05, 33.71], [8.73, 0.05, 33.71], [6.54, 1.82, 33.0], [1.5, 1.82, 33.0], [4.02, 6.19, 33.0], [-1.02, 6.19, 33.0], [0.05, 4.92, 32.44], [5.1, 4.92, 32.44], [2.58, 0.55, 32.44], [7.62, 0.55, 32.44], [-0.87, 3.54, 31.89], [4.18, 3.54, 31.89], [-3.39, 7.91, 31.89], [1.65, 7.91, 31.89], [8.52, 1.1, 31.05], [3.47, 1.1, 31.05], [6.0, 5.47, 31.05], [0.95, 5.47, 31.05], [-0.98, 2.57, 30.53], [4.07, 2.57, 30.53], [-3.47, 6.93, 30.54], [1.57, 6.93, 30.54], [0.51, 2.29, 29.82], [5.55, 2.29, 29.82], [-1.97, 6.6, 29.87], [3.08, 6.6, 29.87], [8.13, 3.33, 29.4], [3.09, 3.33, 29.4], [5.64, 7.68, 29.4], [0.6, 7.68, 29.4], [6.56, 3.14, 28.67], [1.52, 3.14, 28.67], [4.05, 7.5, 28.73], [-0.99, 7.5, 28.73], [0.8, 4.7, 28.27], [5.85, 4.7, 28.27], [3.11, 0.2, 28.41], [8.15, 0.2, 28.41], [6.83, 2.25, 27.15], [1.78, 2.25, 27.15], [4.35, 6.75, 27.12], [-0.7, 6.75, 27.12], [0.17, 5.31, 26.83], [5.22, 5.31, 26.83], [2.71, 0.86, 26.91], [7.75, 0.86, 26.91], [-0.82, 4.24, 26.09], [4.22, 4.24, 26.09], [-3.34, 8.47, 26.08], [1.71, 8.47, 26.08], [9.14, 1.14, 26.09], [4.1, 1.14, 26.09], [6.66, 5.7, 25.95], [1.61, 5.7, 25.95], [-2.78, 7.15, 24.98], [2.26, 7.15, 24.98]], "largest_force_eV_per_A": 0.075}, "notes_on_the_results": {"warnings": ["The slab of AlAsO₄ carries a field, by which its levels are put 0.25 eV higher at the interface than in its middle. The values are less sure for that.", "AlAsO₄'s bare levels, and so the dipole, are those of its partly filled plane, and may be far from a real surface's. So may the line-up, where the crystals hardly bond.", "Alone, the slab of MgTiO₃ has rearranged, moving an atom of Mg by 1.3 Å. Its bare levels are that slab's, and the work is measured against it.", "Alone, the slab of AlAsO₄ has rearranged, moving an atom of Al by 2.1 Å. Its bare levels are that slab's, and the work is measured against it."]}, "run_times": ["structure search with the learned potential PET-MAD and D3 (280 atoms): 772 s on 16 vCPUs (Intel Xeon).", "r²SCAN+rVV10 potentials and edges of a bulk crystal in our DFT code, 2 runs (10 to 18 atoms): 5 to 13 s each on 16 vCPUs (AMD EPYC, Intel Xeon).", "HSE06 band edges of a bulk crystal in our DFT code, 2 runs (10 to 18 atoms): 7 to 14 s each on 16 vCPUs (AMD EPYC).", "r²SCAN+rVV10 relaxation of a slab in our DFT code, 3 runs (120 to 280 atoms): 116 to 934 s each on 16 vCPUs (Intel Xeon).", "r²SCAN+rVV10 single point of a slab in our DFT code (280 atoms): 380 s on 60 vCPUs (Intel Xeon).", "r²SCAN+rVV10 single point of a slab in our DFT code, 2 runs (120 to 160 atoms): 127 to 371 s each on 16 vCPUs (Intel Xeon)."]}